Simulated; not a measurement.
{"series": "The cleavage of hcp crystals on (0 0 0 1), with H between sites, 2 in 1 cell", "what_changes": "the crystal", "about": "These values are gathered from the members' own records, and the series may have further members that aren't given here. A pair of members is compared in the methods that have both. The methods disagree on it if two put it in opposite orders, each by more than any stated margin, and it's otherwise too close to tell if one is within that margin. Signs are counted likewise. A percentage is null where the mean size is within the margin. Agreement between methods doesn't show that they're right.", "quantities": [{"quantity": "the change in the relaxed work of separation, in eV for each guest", "methods_and_checks": [{"for": ["Co"], "about": "The work of separation is the energy to part the crystal at a cut, per unit area, and so is the sum of the two new faces' energies. The rigid one moves the two sides apart with no atom relaxed, and the traction is its slope with the opening. The relaxed work's change for each guest is the guest's energy on the new face less that in the crystal, which is the segregation energy in Rice and Wang's theory of embrittlement. A negative one weakens the crystal. The number of guests is fixed, as in a fast fracture, and every cell is neutral. PBEsol relaxed a member in VASP 6.6.1 (a patched build), and any other functional is a single point on its structures, strained to its own lattice but for HSE06 and r²SCAN+rVV10. On the cases calculated so far, the main method passed its check against published measurements, most of them taken from abstracts or at second hand: against hydrogen's measured heats of adsorption on metals, less those of solution, the sign was right in 16 of 16. The size was off by 27% (0.19 eV) at the median of 16, and typically 1.3 times the measured one, and the order was right in 96% of the pairs whose measurements differ by over 30%."}, {"for": ["Ru"], "about": "The work of separation is the energy to part the crystal at a cut, per unit area, and so is the sum of the two new faces' energies. The rigid one moves the two sides apart with no atom relaxed, and the traction is its slope with the opening. The relaxed work's change for each guest is the guest's energy on the new face less that in the crystal, which is the segregation energy in Rice and Wang's theory of embrittlement. A negative one weakens the crystal. The number of guests is fixed, as in a fast fracture, and every cell is neutral. r²SCAN relaxed a member in VASP 6.6.1 (a patched build), and any other functional is a single point on its structures, strained to its own lattice but for HSE06 and r²SCAN+rVV10. On the cases calculated so far, the main method passed its check against published measurements, most of them taken from abstracts or at second hand: against hydrogen's measured heats of adsorption on metals, less those of solution, the sign was right in 16 of 16. The size was off by 27% (0.19 eV) at the median of 16, and typically 1.3 times the measured one, and the order was right in 96% of the pairs whose measurements differ by over 30%."}], "members": [{"member": "Co", "PBEsol": -0.59, "r2SCAN": -0.61, "RPBE": -0.59, "r2SCAN+rVV10": -0.61}, {"member": "Ru", "r2SCAN": -0.97, "PBEsol": -0.91, "RPBE": -0.89, "r2SCAN+rVV10": -0.97}], "agreement": {"margin": 0.03, "all methods": {"on_each_member's_sign": {"agree": 2, "disagree": 0}, "on_each_pair's_order": {"agree": 1, "disagree": 0}}, "r2SCAN against PBEsol": {"on_each_member's_sign": {"agree": 2, "disagree": 0}, "on_each_pair's_order": {"agree": 1, "disagree": 0}, "mean_difference": -0.04, "mean_absolute_difference_as_percent_of_the_mean_size": 5.3, "mean_absolute_difference_in_changes_between_members_as_percent_of_their_mean_size": 12.5}, "RPBE against PBEsol": {"on_each_member's_sign": {"agree": 2, "disagree": 0}, "on_each_pair's_order": {"agree": 1, "disagree": 0}, "mean_difference": 0.01, "mean_absolute_difference_as_percent_of_the_mean_size": 1.3, "mean_absolute_difference_in_changes_between_members_as_percent_of_their_mean_size": 6.3}, "r2SCAN+rVV10 against PBEsol": {"on_each_member's_sign": {"agree": 2, "disagree": 0}, "on_each_pair's_order": {"agree": 1, "disagree": 0}, "mean_difference": -0.04, "mean_absolute_difference_as_percent_of_the_mean_size": 5.3, "mean_absolute_difference_in_changes_between_members_as_percent_of_their_mean_size": 12.5}}}, {"quantity": "the change in the peak of the rigid traction, in per cent", "methods_and_checks": [{"for": ["Co"], "about": "The work of separation is the energy to part the crystal at a cut, per unit area, and so is the sum of the two new faces' energies. The rigid one moves the two sides apart with no atom relaxed, and the traction is its slope with the opening. The relaxed work's change for each guest is the guest's energy on the new face less that in the crystal, which is the segregation energy in Rice and Wang's theory of embrittlement. A negative one weakens the crystal. The number of guests is fixed, as in a fast fracture, and every cell is neutral. PBEsol relaxed a member in VASP 6.6.1 (a patched build), and any other functional is a single point on its structures, strained to its own lattice but for HSE06 and r²SCAN+rVV10. On the cases calculated so far, the main method passed its check against published measurements, most of them taken from abstracts or at second hand: against hydrogen's measured heats of adsorption on metals, less those of solution, the sign was right in 16 of 16. The size was off by 27% (0.19 eV) at the median of 16, and typically 1.3 times the measured one, and the order was right in 96% of the pairs whose measurements differ by over 30%."}, {"for": ["Ru"], "about": "The work of separation is the energy to part the crystal at a cut, per unit area, and so is the sum of the two new faces' energies. The rigid one moves the two sides apart with no atom relaxed, and the traction is its slope with the opening. The relaxed work's change for each guest is the guest's energy on the new face less that in the crystal, which is the segregation energy in Rice and Wang's theory of embrittlement. A negative one weakens the crystal. The number of guests is fixed, as in a fast fracture, and every cell is neutral. r²SCAN relaxed a member in VASP 6.6.1 (a patched build), and any other functional is a single point on its structures, strained to its own lattice but for HSE06 and r²SCAN+rVV10. On the cases calculated so far, the main method passed its check against published measurements, most of them taken from abstracts or at second hand: against hydrogen's measured heats of adsorption on metals, less those of solution, the sign was right in 16 of 16. The size was off by 27% (0.19 eV) at the median of 16, and typically 1.3 times the measured one, and the order was right in 96% of the pairs whose measurements differ by over 30%."}], "members": [{"member": "Co", "PBEsol": -8.2, "r2SCAN": -13.6, "RPBE": -7.6, "r2SCAN+rVV10": -13.2}, {"member": "Ru", "r2SCAN": -21.6, "PBEsol": -18.6, "RPBE": -19.0, "r2SCAN+rVV10": -20.9}], "agreement": {"margin": 1.0, "all methods": {"on_each_member's_sign": {"agree": 2, "disagree": 0}, "on_each_pair's_order": {"agree": 1, "disagree": 0}}, "r2SCAN against PBEsol": {"on_each_member's_sign": {"agree": 2, "disagree": 0}, "on_each_pair's_order": {"agree": 1, "disagree": 0}, "mean_difference": -4.2, "mean_absolute_difference_as_percent_of_the_mean_size": 31.3, "mean_absolute_difference_in_changes_between_members_as_percent_of_their_mean_size": 23.1}, "RPBE against PBEsol": {"on_each_member's_sign": {"agree": 2, "disagree": 0}, "on_each_pair's_order": {"agree": 1, "disagree": 0}, "mean_difference": 0.1, "mean_absolute_difference_as_percent_of_the_mean_size": 3.7, "mean_absolute_difference_in_changes_between_members_as_percent_of_their_mean_size": 9.6}, "r2SCAN+rVV10 against PBEsol": {"on_each_member's_sign": {"agree": 2, "disagree": 0}, "on_each_pair's_order": {"agree": 1, "disagree": 0}, "mean_difference": -3.65, "mean_absolute_difference_as_percent_of_the_mean_size": 27.2, "mean_absolute_difference_in_changes_between_members_as_percent_of_their_mean_size": 26.0}}}]}